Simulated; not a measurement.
{"reaction": "NbF5 + SiH4 → Nb(SiH3)F4 + HF", "what": "Silylation in the gas: the SiH3 of SiH4 takes the place of F on Nb, and that leaves with its H.", "about": "One reaction of two uncharged molecules in the gas. The first is a precursor for atomic layer or chemical vapour deposition, a fragment of one or the product of its earlier exchanges, and the other a co-reactant, etchant, by-product or radical that it may meet. Such reactions run where doses overlap, and are only analogues of those on a surface. The reaction was listed by rule, so the same pair may react faster in another way, and its molecules may never have been made. Each is taken as a monomer, though some, such as BH3 and many of Al's, dimerise. Formulas show which atoms are joined, and no multiple bonds.", "method": {"program": "PySCF 2.15.1, in Gaussian basis sets with density fitting. Elements beyond Kr have scalar-relativistic core potentials, and lighter ones no relativity.", "search": "The learned potential OrbMol-v2 searched each molecule's shapes, conformers and spins. It sought the path from random guesses with the bonds half made, and by drawing the free molecules together, and followed each saddle down on both sides. Isomers of one complex are taken to interconvert freely.", "structures": "The lowest few forms of each molecule and the lowest path's saddles were relaxed in ωB97X-D3(BJ), in def2-TZVP with def2-SVP on C and H. So were that path's intermediates, and the reactants' complex and the deepest one where the potential binds them by over 34 kJ/mol, in one whole spin. That functional also gave the harmonic vibrations (by finite differences), the dipoles, the Mayer bond orders and the Hirshfeld charges, whose free atoms are spherical, spin-restricted Hartree–Fock ones.", "energies": "Single points on those structures in def2-TZVPD, with no counterpoise correction. ωB97M-V is the main method, and each molecule has the spin that is lowest in it. Open shells are unrestricted, and so is a singlet saddle, pair's complex or molecule with a partly filled d shell, where ωB97X-D3(BJ) finds that lower. Those states were tested for stability only in that functional, from which the others start. The d⁰ molecules of Cr, Ru and Os were tested too, unless a doubt says otherwise, but are taken as open shells only where all four functionals prefer that by 8 kJ/mol or more, since exact exchange favours it. Other singlet molecules are restricted and untested. r²SCAN has no exact exchange, and usually puts barriers too low. Spin–orbit coupling is left out, but for the levels of free O, OH and halogen atoms, which are from separate first-order PBE0 runs in our DFT code.", "CCSD(T)": "On restricted Hartree–Fock orbitals with a frozen core, in def2-TZVPP, plus MP2's change on going to def2-QZVPP. It isn't extrapolated to a complete basis. Transition metals' outer s and p shells, and the d shells of Ga to Br and In to I, are correlated in these valence bases with no counterpoise correction, which overbinds their saddles and complexes (by up to 26 kJ/mol, or 39%, in a few tests in MP2).", "thermal_terms": "Ideal gases at 1 bar, of rigid rotors with unscaled harmonic vibrations, each in one conformer. The entropy of modes under about 100 cm⁻¹ is damped by Grimme's formula. All the methods share these terms.", "rates": "Transition-state theory from the free reactants over each saddle, with Eckart's tunnelling. That is in series with their meeting, as hard spheres 5 Å across, and with the products' parting, by detailed balance with such a meeting (or for a single product, with its falling apart at kT/h). They're forward rates, in the limit of high pressure, with any complex in a steady state. An error of 10 kJ/mol changes one eightfold at 300 °C. The shared entropies' error can be tenfold too, and isn't in the spread."}, "known_errors": ["Against measurements on small molecules, ωB97M-V missed three of our five marks. Its reaction enthalpies are off by 7 kJ/mol on average (8%) in 27 cases with no transition metal, which passed, and by 20 (24%) in 14 with one, which missed. Its 16 rates of abstraction are off threefold on average, which passed. Its 12 other rates are off twentyfold, and their changes between like cases by 106%, which missed. The worst are its only two of transition metals: Ti(NMe2)4 with NH3 is ten million times too slow, for no known reason, and Fe(CO)4 with H2, which changes spin, 20,000 times too fast. Its 20 activation energies are off by 7 kJ/mol (42%), which missed. In that order CCSD(T), which lacks that Ti case, is off by 6%, 16%, elevenfold, eightfold and 21%. Four more cases have no calculated rate. Nearly all the rates are of silanes and germanes, and none is of Mo, W, Ru, Rh or Ir, nor of an exchange between centres, a silylation, an addition to an oxo or a transfer of O.", "In 47 random cases with a rate, most of them small, a separate search from other random starts gave one over ten times higher in 1 (2%), by 300,000 times, and over ten times lower in 2.", "DFT refines only the potential's lowest saddle for a stage, unless that fails. "], "molecules": {"NbF5": {"spin": "singlet", "reacting_bonds": ["Nb–F 1.87 Å, order 0.93"], "charges_e": ["Nb +1.16"], "dipole_D": 0.01, "symmetry_number": 6}, "SiH4": {"spin": "singlet", "reacting_bonds": ["H–Si 1.48 Å, order 0.96"], "dipole_D": 0.0, "symmetry_number": 12}, "Nb(SiH3)F4": {"spin": "singlet", "reacting_bonds": ["Nb–Si 2.61 Å, order 0.98"], "charges_e": ["Nb +0.95"], "dipole_D": 0.59, "symmetry_number": 2}, "HF": {"spin": "singlet", "reacting_bonds": ["H–F 0.93 Å, order 0.97"], "dipole_D": 1.9, "symmetry_number": 1}}, "reaction_enthalpy_at_298_K_kJ_mol": {"ωB97M-V": 158.1, "PW6B95-D3(BJ)": 152.2, "PBE0-D3(BJ)": 146.7, "r²SCAN-D4": 170.1, "CCSD(T)": 154.2, "range": "23.4 kJ/mol, 15% of their mean size", "signs": "agree"}, "of_which_zero_point_kJ_mol": 0.6, "reaction_entropy_at_298_K_J_mol_K": 19.2, "ωB97M-V_reaction_free_energy_at_1_bar_kJ_mol": {"100 °C": 151.1, "200 °C": 149.2, "300 °C": 147.1, "400 °C": 145.0}, "paths": [{"whole_spin": "singlet", "tries": 192, "path": "The lowest found. A lower one may exist.", "stages": [{"saddle_between": "the reactants' complex and the products' complex, by descents in DFT", "imaginary_mode_cm-1": "513i", "enthalpy_over_the_free_reactants_at_298_K_kJ_mol": {"ωB97M-V": 175.0, "PW6B95-D3(BJ)": 164.6, "PBE0-D3(BJ)": 155.3, "r²SCAN-D4": 156.3, "CCSD(T)": 173.1, "range": "19.7 kJ/mol, 12% of their mean size", "signs": "agree"}, "of_which_zero_point_kJ_mol": 0.8, "entropy_at_298_K_J_mol_K": -139.2, "parting": ["Nb–F 2.22 Å, order 0.38", "H–Si 1.94 Å, order 0.26"], "forming": ["Nb–Si 2.67 Å, order 0.79", "H–F 1.10 Å, order 0.54"], "other_bonds_between_the_two": ["Nb–H 2.37 Å, order 0.17", "Nb–H 2.12 Å, order 0.13"], "charge_on_the_first_reactants_atoms_e": -0.11, "structure_Å": "Nb 0.00 0.00 0.00; F -0.26 1.35 1.23; F 0.25 -1.40 1.16; F 1.76 0.51 -0.34; F 0.33 -1.74 -1.34; F -1.82 -0.15 -0.37; Si -0.17 1.00 -2.47; H 1.01 1.47 -3.24; H -0.35 1.95 -1.30; H 0.17 -0.84 -1.94; H -1.42 1.02 -3.26"}]}], "rates": {"°C": [100, 200, 300, 400], "log10_rate_constant_cm3_per_molecule_and_s": {"ωB97M-V": [-38.1, -32.7, -29.1, -26.6], "PW6B95-D3(BJ)": [-36.6, -31.6, -28.2, -25.8], "PBE0-D3(BJ)": [-35.3, -30.5, -27.3, -25.1], "r²SCAN-D4": [-35.5, -30.7, -27.5, -25.2], "CCSD(T)": [-37.8, -32.5, -29.0, -26.5], "range": [2.8, 2.2, 1.8, 1.5]}, "ωB97M-V_log10_chance_per_collision": [-28.7, -23.4, -19.9, -17.4], "ωB97M-V_limited_at_300_°C_by": "a saddle", "ωB97M-V_tunnelling_factor_at_the_highest_saddle": [1.2, 1.1, 1.1, 1.1]}, "run_times": ["search over shapes, conformers and spins, with the learned potential OrbMol-v2, 4 runs (2 to 9 atoms): 12 to 27 s each on 4 vCPUs (AMD EPYC, Intel Xeon).", "ωB97X-D3(BJ) relaxations and vibrations, and single points in four functionals, in PySCF, 2 runs (6 to 9 atoms): 133 to 474 s each on 8 vCPUs (AMD EPYC).", "ωB97X-D3(BJ) relaxations and vibrations, and single points in four functionals, in PySCF, 2 runs (2 to 5 atoms): 10 to 24 s each on 4 vCPUs (AMD EPYC).", "search for a reaction's path, with the learned potential OrbMol-v2, 2 runs (11 atoms): 263 to 427 s each on 16 vCPUs (AMD EPYC).", "ωB97X-D3(BJ) saddle search and vibrations, and single points in four functionals, in PySCF (11 atoms): 1,767 s on 8 vCPUs (AMD EPYC).", "CCSD(T) in a triple-zeta basis, and MP2 in that and a quadruple-zeta one, in PySCF, 2 runs (9 to 11 atoms): 794 to 1,146 s each on 16 vCPUs (AMD EPYC).", "CCSD(T) in a triple-zeta basis, and MP2 in that and a quadruple-zeta one, in PySCF (6 atoms): 463 s on 8 vCPUs (AMD EPYC).", "CCSD(T) in a triple-zeta basis, and MP2 in that and a quadruple-zeta one, in PySCF, 2 runs (2 to 5 atoms): 4 to 38 s each on 4 vCPUs (AMD EPYC)."]}